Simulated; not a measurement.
{"property": "nucleation of a metal on a surface: a small cluster, flat against heaped", "metal": "Nb", "atoms": 2, "substrate": "bare GaN(10-10)", "series": ["Nb clusters on bare GaN(10-10), by the number of atoms", "Clusters of 2 atoms on bare GaN(10-10), by the metal", "Clusters of 2 Nb atoms, by the substrate"], "slab": "The slab was cut from the bulk crystal, with 4 bilayers and a bare, relaxed back. The lowest 2 are held. Its cell has 96 atoms.", "method": "Plane-wave PAW DFT, with a dipole correction, a 2×2 k-mesh and 0.03 eV of Gaussian smearing, from which the energies are extrapolated to none. r²SCAN+rVV10 (cutoff 510 eV) chose the structures. PBEsol (510 eV) and rev-vdW-DF2 (510 eV) relaxed those again wherever they give a value, with no wider search. All are on r²SCAN+rVV10's lattice. HSE06+D3(BJ) (510 eV) gives single points on r²SCAN+rVV10's structures. In the DFT code each final energy had a search for lower electronic states with collinear spins, which doesn't try every magnetic order. There is no spin–orbit, zero-point or thermal term, and no vibrations were calculated. The free atom is in each method's lowest state, which needn't be the real atom's.", "search": "The learned potentials PET-MAD-S v1.6.0 and PET-OMat-S v1.0.0 (with D3) and a third one relaxed 350 random, grown and altered starts, and any that split or came within 4.3 Å of its periodic image was dropped. r²SCAN+rVV10 at 450 eV on a 1×1 k-mesh shifted off Γ began to relax 12 of their low structures, and went on with 3, of which 2 had the full settings. A potential also chose some of the relaxations' steps, but every structure here ends on DFT's own forces (at most 0.06 eV/Å, or 0.08 in the other relaxed methods).", "definitions": "A cluster is heaped if an atom sits on top of others, or stands over 1.2 Å above one and clearly further from the slab, so an upright one counts. Any other is called flat, and can be tilted, puckered or even three-dimensional. Either may be a saddle. One under which a bond of the slab has parted counts apart, as reacted. Reactions, alloying and defects weren't searched for. But for their difference, the energies are of the lower of flat and heaped, and a positive binding is a gain.", "known_errors": "This method missed our own marks against measurements. In r²SCAN+rVV10, dimers' binding on metals had a median error of 47% (0.09 eV; always guessing the measured median gives 34%), too strong in 6 of 14, with the right sign in 10 of 11 changes over 0.1 eV. Lone atoms' binding, nearly all on metals, had a median error of 26% (0.53 eV; always guessing the measured median gives 15%), too strong in 21 of 26, with the right sign in 48 of 62 changes over 0.1 eV. Whether the flat cluster of six is the lower gave the observed wetting in 50 of 59 pairs, and wrongly said 'wets' in 9 and 'does not wet' in 0, while guessing that metals alone are wetted gets 50. No nitride, silica or passivated face was among these. A search of twice the effort from another seed, on 25 random pairs of this sort, ended over 0.1 eV lower for 8 of 129 structures and as much higher for 1 (by at most 1.2 eV, or 11% of that one's binding against free atoms). It found 6 forms that the first hadn't, and missed 3. With a denser mesh (and a metal one layer thicker) or a wider sheet, the binding per atom of 12 clusters of four against free atoms moved by at most 0.09 eV (2%). Heaped less flat moved by at most 0.11 eV (10% of its mean size), but for one case whose new search missed the lowest heap, by 2.0 eV.", "doubts": ["Some of these results are doubtful; see the notes after them."], "energies_eV": {"binding per atom, against lone adatoms": {"r²SCAN+rVV10": -0.01, "PBEsol": 0.1, "rev-vdW-DF2": -0.01, "HSE06+D3(BJ)": 0.09}, "binding of the last atom, against a lone adatom": {"r²SCAN+rVV10": -0.01, "PBEsol": 0.2, "rev-vdW-DF2": -0.03, "HSE06+D3(BJ)": 0.18}, "energy per atom over the bulk metal": {"r²SCAN+rVV10": 2.01, "PBEsol": 2.16, "rev-vdW-DF2": 1.89}, "binding per atom, against free atoms": {"r²SCAN+rVV10": 4.75, "PBEsol": 5.55, "rev-vdW-DF2": 5.45, "HSE06+D3(BJ)": 4.76}}, "agreement_on_the_sign": {"binding per atom, against lone adatoms": "too close to tell, as a value is within 0.04 eV of zero"}, "forms_not_found": {"heaped": "Of the heaped structures that r²SCAN+rVV10 followed, 1 became flat."}, "reacted_over_the_lowest_intact_in_r²SCAN+rVV10_eV": -0.73, "structures_in_r²SCAN+rVV10": {"surface_cell_ang": [[10.85, 0.0], [-4.94, 9.09]], "flat": {"shape": "a line", "raised_atoms": 0, "distances_between_neighbours_ang": [2.38], "each_atom's_nearest_in_the_slab_ang": ["N 1.94", "N 1.94"], "heights_over_the_clean_slab's_highest_atom_but_H_ang": [1.92, 1.92], "largest_move_of_a_slab_atom_but_H_ang": 0.58, "bader_charge_e": 1.34, "atoms'_Hirshfeld_moments_muB": [0.0, 0.0], "moment_of_the_cell_muB": 0.0, "highest_filled_and_lowest_empty_level_on_the_mesh_from_the_vacuum_eV": [-3.5, -2.75], "binding_within_the_cluster_lifted_off_and_frozen_eV": 2.88, "binding_of_that_frozen_cluster_to_the_slab_eV": 6.62, "distance_to_its_periodic_image_ang": 8.8, "atoms_from_its_middle_ang": ["Nb 1.05 0.57 0.00", "Nb -1.05 -0.57 0.00"], "nearest_slab_atoms_ang": ["N -1.57 -0.31 -1.85", "N 1.12 1.15 -1.85", "Ga -0.46 -2.37 -1.73", "Ga 2.24 -0.90 -1.73", "Ga -0.46 0.84 -2.86"]}, "reacted": {"shape": "a line", "distances_between_neighbours_ang": [3.08], "each_atom's_nearest_in_the_slab_ang": ["N 1.97, N 1.99, N 2.09", "N 1.88, N 1.99, N 2.12"], "heights_over_the_clean_slab's_highest_atom_but_H_ang": [0.61, 0.52], "slab_bonds_parted": {"Ga–Ga": 10, "Ga–N": 5}, "largest_move_of_a_slab_atom_but_H_ang": 2.33, "bader_charge_e": 3.47, "atoms'_Hirshfeld_moments_muB": [1.1, 0.8], "moment_of_the_cell_muB": 2.0, "highest_filled_and_lowest_empty_level_on_the_mesh_from_the_vacuum_eV": [-4.03, -3.68], "distance_to_its_periodic_image_ang": 8.2, "atoms_from_its_middle_ang": ["Nb -1.37 -0.70 0.04", "Nb 1.37 0.70 -0.04"], "nearest_slab_atoms_ang": ["N 2.05 -0.31 -1.47", "N -0.88 -1.91 -1.44", "N 1.91 2.56 -0.53", "N -3.22 -0.21 -0.51", "N -0.62 1.13 -0.60", "Ga -2.26 -3.19 0.09", "Ga 3.95 0.14 0.11", "Ga -2.39 1.18 -1.51", "Ga 0.28 2.65 -1.51", "Ga 0.95 -1.95 0.75", "Ga 1.65 0.27 -3.29", "Ga -1.16 -1.26 -3.24"]}}, "states_in_HSE06+D3(BJ)": {"flat": {"moment_of_the_cell_muB": 0.0, "highest_filled_and_lowest_empty_level_on_the_mesh_from_the_vacuum_eV": [-3.58, -2.3]}, "clean slab": {"band_edges_from_the_vacuum_on_a_2x2_mesh_through_Gamma_eV": [-6.27, -3.46]}}, "lone_adatom": {"binding_against_the_free_atom_eV": {"r²SCAN+rVV10": 4.76, "PBEsol": 5.44, "rev-vdW-DF2": 5.47, "HSE06+D3(BJ)": 4.67}, "in_r²SCAN+rVV10": {"each_atom's_nearest_in_the_slab_ang": ["N 1.93, N 1.94"], "heights_over_the_clean_slab's_highest_atom_but_H_ang": [1.26], "largest_move_of_a_slab_atom_but_H_ang": 0.72, "bader_charge_e": 1.48, "atoms'_Hirshfeld_moments_muB": [0.9], "moment_of_the_cell_muB": 1.0, "highest_filled_and_lowest_empty_level_on_the_mesh_from_the_vacuum_eV": [-4.5, -3.52]}}, "free_atom's_unpaired_electrons": {"r²SCAN+rVV10": 5.0, "PBEsol": 5.0, "rev-vdW-DF2": 5.0, "HSE06+D3(BJ)": 5.0}, "bulk_metal_cohesive_energy_eV": {"r²SCAN+rVV10": 6.76, "PBEsol": 7.7, "rev-vdW-DF2": 7.34}, "clean_slab_in_r²SCAN+rVV10": {"band_edges_from_the_vacuum_on_a_2x2_mesh_through_Gamma_eV": [-5.87, -3.91]}, "notes_on_the_results": {"doubts": ["The lone adatom is only metastable. A separate search found one that stretches or opens a bond of the surface, and is more strongly bound by 1.34 eV in r²SCAN+rVV10 (22% of its binding).", "With 2 Nb a reacted structure lies lower in r²SCAN+rVV10, so the intact ones that the energies use are only metastable.", "The program questioned the state or energy of the free atom in PBEsol (fractionally_occupied_shell) and the free atom in rev-vdW-DF2 (fractionally_occupied_shell)."]}, "run_times": ["relaxations with a learned potential, and not DFT, 5 runs (97 to 98 atoms): 1 to 11 s each on one shared H100.", "search for a cluster's structures on the learned potential PET-MAD-S v1.6.0, 2 runs (97 to 98 atoms): 178 to 453 s each on 8 vCPUs (AMD EPYC, Intel Xeon).", "search for a cluster's structures on the learned potential PET-OMat-S v1.0.0, 2 runs (97 to 98 atoms): 191 to 450 s each on 8 vCPUs (AMD EPYC, Intel Xeon).", "r²SCAN+rVV10 points of a first look at a cluster, in the DFT code, 11 runs (97 to 98 atoms): 13 to 20 s each on one H100.", "r²SCAN+rVV10 points of a first look at a cluster (first steps chosen on PET-MAD-S v1.6.0, corrected to them), in the DFT code, 4 runs (97 to 98 atoms): 21 to 27 s each on one H100.", "r²SCAN+rVV10 points of a first look at a cluster (first steps chosen on PET-OMat-S v1.0.0, corrected to them), in the DFT code, 4 runs (97 to 98 atoms): 20 to 23 s each on one H100.", "r²SCAN+rVV10 points that relax a cluster (first steps chosen on PET-MAD-S v1.6.0, corrected to them), in the DFT code (98 atoms): 19 s on one H100.", "r²SCAN+rVV10 points that relax a cluster (first steps chosen on PET-OMat-S v1.0.0, corrected to them), in the DFT code, 3 runs (97 to 98 atoms): 19 to 32 s each on one H100.", "r²SCAN+rVV10 points that relax a cluster, with the search for lower states (first steps chosen on PET-OMat-S v1.0.0, corrected to them), in the DFT code, 3 runs (97 to 98 atoms): 25 to 79 s each on one H100.", "PBEsol points that relax a cluster, with the search for lower states (first steps chosen on PET-OMat-S v1.0.0, corrected to them), in the DFT code, 2 runs (97 to 98 atoms): 25 to 34 s each on one H100.", "rev-vdW-DF2 points that relax a cluster, with the search for lower states (first steps chosen on PET-OMat-S v1.0.0, corrected to them), in the DFT code, 2 runs (97 to 98 atoms): 26 s each on one H100.", "HSE06+D3(BJ) single point of a cluster on its slab, with the search for lower states, in the DFT code, 2 runs (97 to 98 atoms): 45 to 91 s each on one H100.", "r²SCAN+rVV10 single points of a cluster lifted off its slab, with the search for lower states, in the DFT code (2 atoms): 15 s on one H100.", "r²SCAN+rVV10 relaxation of a clean slab (96 atoms): 117 s on 16 vCPUs (AMD EPYC).", "test of whether clusters break a slab's bonds, on the learned potential PET-MAD-S v1.6.0 (100 atoms): 138 s on 4 vCPUs (Intel Xeon).", "test of whether clusters break a slab's bonds, on the learned potential PET-OMat-S v1.0.0 (100 atoms): 143 s on 4 vCPUs (AMD EPYC).", "drawing of a cluster's random starts, 14 runs (97 to 102 atoms): 2 to 4 s each on 4 vCPUs (AMD EPYC, Intel Xeon).", "PBEsol relaxation of a clean slab, 2 runs (96 atoms): 19 to 77 s each on 16 vCPUs (AMD EPYC).", "rev-vdW-DF2 relaxation of a clean slab, 2 runs (96 atoms): 31 to 127 s each on 16 vCPUs (AMD EPYC).", "r²SCAN+rVV10 single point of a clean slab, with the search for lower states, in the DFT code (96 atoms): 79 s on 16 vCPUs (AMD EPYC).", "r²SCAN+rVV10 states of a free atom in the DFT code (1 atoms): 89 s on 8 vCPUs (AMD EPYC).", "r²SCAN+rVV10 relaxation of a bulk metal in the DFT code (1 atoms): 17 s on 8 vCPUs (AMD EPYC).", "r²SCAN+rVV10 single point of a clean slab, for its band edges, in the DFT code (96 atoms): 9 s on one H200.", "PBEsol single point of a clean slab, with the search for lower states, in the DFT code (96 atoms): 59 s on 16 vCPUs (AMD EPYC).", "PBEsol states of a free atom in the DFT code (1 atoms): 17 s on 8 vCPUs (AMD EPYC).", "PBEsol relaxation of a bulk metal in the DFT code (1 atoms): 14 s on 8 vCPUs (AMD EPYC).", "rev-vdW-DF2 single point of a clean slab, with the search for lower states, in the DFT code (96 atoms): 70 s on 16 vCPUs (AMD EPYC).", "rev-vdW-DF2 states of a free atom in the DFT code (1 atoms): 48 s on 8 vCPUs (AMD EPYC).", "rev-vdW-DF2 relaxation of a bulk metal in the DFT code (1 atoms): 13 s on 8 vCPUs (AMD EPYC).", "HSE06+D3(BJ) single point of a clean slab, with the search for lower states, in the DFT code (96 atoms): 40 s on one H100.", "HSE06+D3(BJ) states of a free atom in the DFT code (1 atoms): 251 s on 8 vCPUs (AMD EPYC).", "HSE06+D3(BJ) single point of a clean slab, for its band edges, in the DFT code (96 atoms): 11 s on one H100."]}